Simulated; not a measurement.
{"series": "Adsorption of Hf(NMe2)4 on bare oxides, beyond DFT", "what_changes": "the oxide", "about": "These values are gathered from the members' own records, and the series may have further members that aren't given here. A pair of members is compared in the methods that have both. The methods disagree on it if two put it in opposite orders, each by more than any stated margin, and it's otherwise too close to tell if one is within that margin. Signs are counted likewise. A percentage is null where the mean size is within the margin. Agreement between methods doesn't show that they're right.", "quantities": [{"quantity": "adsorption energy, in eV", "methods_and_checks": ["Plane-wave PAW DFT, with one adsorbate in a periodic slab's cell. A learned potential proposed the poses, r²SCAN+rVV10 relaxed the best, and the other functionals took its lowest structure, which they relaxed again on metals and left as it was elsewhere, so another form may be lower in them. Each value is for the lowest structure found in which the adsorbate stays whole, counted from the clean slab and the free adsorbate, and is negative for binding. A member that reacted in every start, or in effect in its lowest structure, is missing. Reactions weren't searched for and no barrier was calculated, so a member with no remark on a lower product may be only metastable too. Members can also differ in their cell, as each one's coverage shows, and unlike surfaces in their slab's thickness and in how fully they're ended. The methods beyond DFT are single points on r²SCAN+rVV10's structures. The RPA takes the whole slab and PBEsol's orbitals, and rSE adds renormalised single excitations. A CCSD(T)-corrected value is RPA+rSE's on the slab, or failing that r²SCAN+rVV10's, plus CCSD(T)'s difference from it on a capped cluster."], "members": [{"member": "bare anatase TiO₂(101)", "note": "0.5 per nm²; Hf bonded to the surface's O at 2.08 Å, with 1 Hf–N bond much stretched; in r²SCAN+rVV10 its class is unchecked against measurements; its own record has a doubt; in RPA+rSE its class is unchecked against measurements", "RPA+rSE": -4.48, "RPA": -3.31, "r²SCAN+rVV10": -3.63, "rev-vdW-DF2": -2.91, "RPBE-D3": -2.78, "HSE06-D3": -3.81, "ωB97M-V": -3.84}, {"member": "bare monoclinic ZrO₂(-111)", "note": "0.8 per nm²; Hf bonded to the surface's O at 2.17 Å; in r²SCAN+rVV10 its class is unchecked against measurements; in RPA+rSE its class is unchecked against measurements", "RPA+rSE": -3.91, "RPA": -3.42, "r²SCAN+rVV10": -3.73, "rev-vdW-DF2": -3.08, "RPBE-D3": -2.98, "HSE06-D3": -3.98, "ωB97M-V": -4.11}, {"member": "bare monoclinic HfO₂(-111)", "note": "0.8 per nm²; Hf bonded to the surface's O at 2.17 Å; in r²SCAN+rVV10 its class is unchecked against measurements; in RPA+rSE its class is unchecked against measurements", "RPA+rSE": -4.06, "RPA": -3.56, "r²SCAN+rVV10": -3.91, "rev-vdW-DF2": -3.16, "RPBE-D3": -3.05, "HSE06-D3": -4.05, "ωB97M-V": -4.24}], "agreement": {"margin": 0.05, "all methods": {"on_each_member's_sign": {"agree": 3, "disagree": 0}, "on_each_pair's_order": {"agree": 1, "disagree": 2}}, "RPA against RPA+rSE": {"on_each_member's_sign": {"agree": 3, "disagree": 0}, "on_each_pair's_order": {"agree": 1, "disagree": 2}, "mean_difference": 0.72, "mean_absolute_difference_as_percent_of_the_mean_size": 17.3, "mean_absolute_difference_in_changes_between_members_as_percent_of_their_mean_size": 119.3}, "r²SCAN+rVV10 against RPA+rSE": {"on_each_member's_sign": {"agree": 3, "disagree": 0}, "on_each_pair's_order": {"agree": 1, "disagree": 2}, "mean_difference": 0.393, "mean_absolute_difference_as_percent_of_the_mean_size": 9.5, "mean_absolute_difference_in_changes_between_members_as_percent_of_their_mean_size": 122.8}, "rev-vdW-DF2 against RPA+rSE": {"on_each_member's_sign": {"agree": 3, "disagree": 0}, "on_each_pair's_order": {"agree": 1, "disagree": 2}, "mean_difference": 1.1, "mean_absolute_difference_as_percent_of_the_mean_size": 26.5, "mean_absolute_difference_in_changes_between_members_as_percent_of_their_mean_size": 129.8}, "RPBE-D3 against RPA+rSE": {"on_each_member's_sign": {"agree": 3, "disagree": 0}, "on_each_pair's_order": {"agree": 1, "disagree": 2}, "mean_difference": 1.21, "mean_absolute_difference_as_percent_of_the_mean_size": 29.2, "mean_absolute_difference_in_changes_between_members_as_percent_of_their_mean_size": 135.1}, "HSE06-D3 against RPA+rSE": {"on_each_member's_sign": {"agree": 3, "disagree": 0}, "on_each_pair's_order": {"agree": 1, "disagree": 2}, "mean_difference": 0.203, "mean_absolute_difference_as_percent_of_the_mean_size": 6.0, "mean_absolute_difference_in_changes_between_members_as_percent_of_their_mean_size": 129.8}, "ωB97M-V against RPA+rSE": {"on_each_member's_sign": {"agree": 3, "disagree": 0}, "on_each_pair's_order": {"agree": 1, "disagree": 2}, "mean_difference": 0.0867, "mean_absolute_difference_as_percent_of_the_mean_size": 8.2, "mean_absolute_difference_in_changes_between_members_as_percent_of_their_mean_size": 147.4}}}]}